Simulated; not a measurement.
{"title": "In (adatom) + Sb (top layer) → In (top layer) + Sb (adatom), on Si(001)-2×1, with its top layer of Sb", "sort": "incorporation of an adatom", "process": "epitaxy on Si from the vapour, or its doping, pretreatment or contamination", "equation": "In (adatom) + Sb (top layer) → In (top layer) + Sb (adatom)", "surface": "Si(001)-2×1, with its top layer of Sb: rows of dimers, eight to a cell. It is clean.", "series": [{"series": "incorporation of an adatom, as the dopant changes (crystal: Si; face: (001)-2×1; cover: none; top layers: with its top layer of Sb)", "what_changes": "the dopant", "here": "In"}, {"series": "incorporation of an adatom, as the top layers change (dopant: In; crystal: Si; face: (001)-2×1; cover: none)", "what_changes": "the top layers", "here": "with its top layer of Sb"}], "method": {"slab": "The slab has 7 atomic layers, and was built at the bulk's r²SCAN+rVV10 lattice constants. Its lowest two layers are held, as is the underside's ending of H. The top's reconstruction and cover were chosen, and weren't tested against others. For this record DFT relaxed all but the 64 held atoms of the slab's 145 (InSi₉₆Sb₁₆H₃₂), in a periodic cell of 15.37 by 15.37 Å at 90° (2.36 nm²) that is 25 Å high. Any DFT that went into making the slab beforehand, as for its lattice constants, was done in our DFT code, another plane-wave PAW code.", "dft": "Plane-wave PAW DFT in VASP 6.6.1, with a cutoff of 500 eV, the single k-point (0.25, 0.25), Gaussian smearing of 0.02 eV and a dipole correction. The PAW datasets are VASP's H_GW, In_d, Sb_GW and Si, whose projectors are applied in real space on slabs. Structures were converged on r²SCAN+rVV10's own forces, to 0.03 eV/Å unless a doubt says otherwise, by our optimiser, in which a learned potential only chooses the next point. Each energy is then a single point from a fresh start, with its total moment held at a whole number. Where a closed shell on a slab had orbitals that polarise easily, or a narrow gap, a start with opposed moments was tried too, and a triplet if that won, if the gap was narrow or, in r²SCAN+rVV10, if one atom had filled and empty levels close together. A molecule with a small gap was tried at other total moments. Other methods began from r²SCAN+rVV10's moments, and on a slab kept an open shell's total. The lowest state is given, and that search can miss a lower one. The values in HSE06-D3(BJ), rev-vdW-DF2 and RPBE are such single points on r²SCAN+rVV10's structures, and not those methods' own minima or saddles. RPBE has no dispersion term, so can put a state that dispersion binds, as it does a large adsorbed molecule, far too high. Short launches in RPBE start each run, seed its spins, and print the charges of r²SCAN+rVV10's orbitals, which they then hold still. Their energies and forces, of which VASP can warn, aren't used.", "search": "Where a state's sites or forms were searched, that was done with the potential PET-MAD (PET-MAD-S 1.6, learned from r²SCAN without spin), with D3(BJ) added. DFT relaxed the lowest few, and its lowest is given, passing over any that were seen to have split or swapped atoms. A lower form may exist. Further starts, with the atom inside an opened dimer, were built by rule."}, "known_errors": ["This sort of energy hasn't been checked against measurements. These checks, and any counts of repeated searches, are from calculations in our DFT code, another code. On our DFT code's structures for 81 cases, VASP's barriers and energies differed from that code's by a mean 0.016 eV in r²SCAN+rVV10 (1.4% of their mean size), by 0.009 eV or less in HSE06-D3(BJ) and RPBE (under 1%), and by 0.031 eV in rev-vdW-DF2 (3%). In the 38 quickest of 64 cases that were repeated whole, r²SCAN+rVV10's values differed by a median 0.013 eV (1%). But three of those searches ended with another path or site, and had values up to fourfold, or 1.5 eV, apart.", "In our DFT code, a finer k-mesh moved barriers and reaction energies by under 0.01 eV on average (under 1%), and by 0.17 eV at most.", "Energies are electronic ones, extrapolated to no smearing, with no zero-point, thermal or entropy terms and no spin–orbit coupling. They hold for this slab and coverage, and the slab's size wasn't varied for this case."], "doubts": ["Some of these results are doubtful; see the notes after them."], "values": [{"quantity": "incorporation energy", "definition": "The change in energy as an adatom of In and one Sb atom of the top layer swap roles, which is negative where that is favoured. Each adatom is in the lowest place that was found near the site, other than those in which it enters the lattice, which can be lower, and apart from any that only this narrow cell allows. No path between the two was calculated.", "eV": {"r²SCAN+rVV10": 0.59, "HSE06-D3(BJ)": 0.72, "rev-vdW-DF2": 0.88, "RPBE": 0.76}, "agreement": "The slab's 3 methods with dispersion agree on the sign, and span 0.29 eV, or 49% of r²SCAN+rVV10's value. RPBE, without dispersion, has the same sign as r²SCAN+rVV10."}], "notes": ["HSE06-D3(BJ)'s exact exchange is on VASP's coarser grid (PRECFOCK = Fast). "], "states": {"about": "All of these are r²SCAN+rVV10's, unless a key names another method. An atom's number is its place in the cell, and a bonded neighbour is any atom within about 1.3 times the sum of the covalent radii, which at a saddle can be a mere contact. An atom's moment is that within its Voronoi cell. A slab's gap and edges are those of the whole thin slab at its k-points, surface states and underside included, so they aren't the material's own. Those points omit Γ, so they can overstate even the slab's gap, and serve only to compare states. The dipole is the whole cell's, and is positive where its positive end is on top. Bader's charges are left out where their basins were doubtful, and on a slab with covalent bonds between like atoms, where their signs can mislead. Hirshfeld's are on another scale, and are usually several times smaller. ", "each": [{"state": "In as an adatom", "formula": "InSi₉₆Sb₁₆H₃₂", "forms_relaxed_by_dft": 5, "bonded_neighbours_Å": {"In145": "Sb2 3.18, Sb3 3.19", "Sb11": "Si27 2.58, Si23 2.58, Sb12 2.96"}, "hirshfeld_charges_e": {"In145": 0.19, "Sb11": 0.03}, "moments_muB": {"cell": 1.0, "In145": 0.2, "Sb4": 0.18, "Sb1": 0.17, "Sb3": 0.13}, "gap_eV": {"r²SCAN+rVV10": 0.37, "HSE06-D3(BJ)": 0.51}, "band_edges_from_the_vacuum_eV": {"r²SCAN+rVV10": {"highest_filled": -4.26, "lowest_empty": -3.89}, "HSE06-D3(BJ)": {"highest_filled": -4.22, "lowest_empty": -3.72}}, "dipole_e_Å": 0.03, "positions_Å": "Sb2 3.35 15.37 15.42; Sb3 8.17 15.37 15.42; Sb11 8.14 7.68 15.43; Sb12 11.09 7.69 15.43; Si23 7.80 5.76 13.74; Si27 7.79 9.60 13.74; In145 5.76 13.87 16.87"}, {"state": "In in the top layer, and the Sb atom that it displaced as an adatom nearby", "formula": "InSi₉₆Sb₁₆H₃₂", "forms_relaxed_by_dft": 9, "bonded_neighbours_Å": {"Sb145": "In11 2.73, Sb12 2.87", "In11": "Si23 2.53, Si27 2.53, Sb145 2.73"}, "hirshfeld_charges_e": {"Sb145": 0.01, "In11": 0.15}, "moments_muB": {"cell": 1.0, "Sb145": 0.81}, "gap_eV": {"r²SCAN+rVV10": 0.74, "HSE06-D3(BJ)": 1.09}, "band_edges_from_the_vacuum_eV": {"r²SCAN+rVV10": {"highest_filled": -5.13, "lowest_empty": -4.39}, "HSE06-D3(BJ)": {"highest_filled": -5.29, "lowest_empty": -4.2}}, "dipole_e_Å": -0.09, "positions_Å": "In11 8.23 7.69 15.20; Sb12 11.97 7.69 15.38; Si23 7.73 5.67 13.75; Si27 7.73 9.71 13.75; Sb145 9.90 7.70 17.36"}]}, "notes_on_the_results": {"doubts": ["As DFT relaxed the state “In as an adatom”, Sb3–In145 formed."]}, "run_times": ["relaxations with the learned potential PET-MAD and D3(BJ), 2 runs (145 atoms): 434 to 993 s each on 8 vCPUs (AMD EPYC).", "r²SCAN+rVV10 relaxation in VASP, with the learned potential PET-MAD choosing the steps, 14 runs (145 atoms): 1,967 to 10,626 s each on 32 vCPUs (AMD EPYC, Intel Xeon).", "r²SCAN+rVV10 single point in VASP, after a rough start in RPBE, 14 runs (145 atoms): 1,327 to 3,389 s each on 32 vCPUs (AMD EPYC, Intel Xeon).", "rev-vdW-DF2 single point in VASP, after a rough start in RPBE, 2 runs (145 atoms): 1,184 to 1,556 s each on 16 vCPUs (AMD EPYC).", "RPBE single point in VASP, after a rough start in RPBE, 2 runs (145 atoms): 495 to 827 s each on 16 vCPUs (AMD EPYC).", "HSE06-D3(BJ) single point in VASP, after a rough start in RPBE, 2 runs (145 atoms): 3,791 to 7,753 s each on 32 vCPUs (AMD EPYC)."]}